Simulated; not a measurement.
{"formula": "La10Ga3As3", "space_group": "P-62m", "property": "Bader charges", "method": {"name": "r²SCAN, with Bader's analysis of the density", "program": "our DFT code", "known_error": "In our tests on over 100 crystals, our DFT code's and VASP's mean charges of an element differed by 0.01 e in the median, and by about 0.3 e at most, in perchlorates, where our DFT code's match a calculation with all the electrons."}, "notes": ["Sites are numbered by element in the order of the structure's list, and are given only where an element's atoms differ by 0.05 e or more.", "A Bader charge is not an oxidation state: in a salt it's usually smaller, and in an alloy it also counts how the atoms share the space.", "Our own script averages the atoms' charges, and gives any maximum of the density on a bond between two like atoms of a non-metal or metalloid to those atoms.", "Electrons between the atoms, as in an electride, count as an atom's unless the density has a maximum there."], "caution": "The crystal's structure or ground state is in some doubt; see the notes after the results.", "structure": {"cell": {"a": 9.058, "c": 6.8}, "sites": [["La", "3f", 0.2531, 0, 0], ["La", "3g", 0.7531, 0, 0.5], ["La", "4h", "1/3", "2/3", 0.2666], ["Ga", "3f", 0.6087, 0, 0], ["As", "3g", 0.3831, 0, 0.5]], "relaxed_in": "r²SCAN", "starting_structure": "a guess, made by putting other elements into a known structure and scaling its cell"}, "values": {"mean_charges_e": {"La": 1.1, "Ga": -1.76, "As": -1.79}, "charges_of_unlike_sites_e": {"La1": 1.1, "La2": 1.06, "La3": 1.12}, "mean_basin_volumes_Å3": {"La": 27.6, "Ga": 34.5, "As": 33.2}, "electrons_outside_the_atoms_per_formula_unit": 0.31}, "ground_state": {"method": "r²SCAN", "program": "our DFT code", "energy_above_hull_meV_per_atom": 86, "magnetic_order": "ferromagnetic", "kind_of_order_is_decided_in_this_method": false}, "notes_on_the_results": {"notes": ["The density has maxima away from the nuclei, whose 0.31 electrons per formula unit belong to no atom.", "The remaining notes are on the crystal's structure and ground state.", "The magnetic order is undecided, since the lowest states are too close to rank with confidence. DFT often gives a metal weak moments that the real one lacks, so this one's may not be real."]}, "run_times": {"this_property": ["Our DFT code, r²SCAN single point with Bader charges (16 atoms, 288 k-points, spin-polarised): 2.7 min on 16 vCPUs (Intel Xeon)."]}}